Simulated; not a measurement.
{"material": "Pnma NiSi(001) on Fm-3m PbS(110)", "family": "metals on semiconductors and insulators", "design": {"substrate": "PbS", "film": "NiSi", "fit": 1}, "method": "One abrupt interface between two stoichiometric slabs in vacuum, at 0 K, with the film strained to the substrate. Indices are on the axes of each space group's standard setting. Each crystal was relaxed beforehand in r²SCAN+rVV10 in VASP. The learned potential PET-MAD ranked its faces and endings, and with D3 chose the arrangement, and but for magnetic metals and some other magnets set the film's thinning and inner displacements and each slab's far face, which DFT holds as they are. r²SCAN+rVV10 in our DFT code (PAW, 480 eV, dipole correction) relaxed up to 6 Å on each side of the interface, and the same atoms of each slab alone, for up to three pairs of endings. The values are those of the pair with the highest work of separation less the cost of its two cuts, which is the potential's less what the bare slabs gain in DFT. Band edges are those of the unstrained bulk crystals in HSE06, plus any spin–orbit shift, lined up by the atoms' potentials in each slab's middle, and followed to the interface along any field there. The spin–orbit shifts of PbS are HSE06's own, on that build. They're how far the whole zone's edges move, against the mean potential, when the coupling is turned on.", "check_against_measurements": {"summary": "The barriers were compared with published measurements on 249 pairs, whatever face was measured and with a pair's two barriers related by its measured gap, and were 0.45 eV off for electrons and 0.53 for holes (root mean square), with the largest misses on wide gaps. Their differences between two substrates under one metal beat predicting none, though for electrons only narrowly without the gaps of over 5 eV, but those between two metals on one substrate didn't: they were 0.44 eV off against 0.38, though 70% of those measured at 0.2 eV or more had the right sign. The works were compared with those of 62 pairs, mostly from liquid drops on ceramics or glass and then raised by 28% (the median by which the solid metals' calculated surface energies exceed their liquids' measured surface tensions), and were 0.76 J/m² too high on average, most of all on nitrides, SiC and diamond, and their differences were worse than predicting none (1.04 against 0.54 J/m²). The dipole is unchecked. Where two metals' barriers were calculated to differ by 0.65 eV or more, the measured difference was typically a third of that, so a ranking of metals is the calculation's, and may not hold in real contacts. The 25 electron barriers that were calculated at 0.6 eV or less, with 1.5 eV or more for holes, were 0.5 eV too low on average. About a fifth of the library was added after this comparison: most of its magnets, ordered alloys and semimetals, every crystal of over 24 atoms, and those with Pr, Nd or a noble gas. Eleven electron barriers with those metals, seven of them Cr's, were then 0.77 eV off, or 0.43 without Cr on BN, which was 2.2 eV too low. Three more were stopped unfinished.", "properties": {"electron barrier": {"bar": "missed, with an error in a change of substrate of 0.63 eV, against a bar of 0.40 and 1.31 for predicting no change", "least_change_taken_as_resolved": "0.65 eV"}, "hole barrier": {"bar": "missed, with an error in a change of substrate of 0.80 eV, against a bar of 0.40 and 1.71 for predicting no change", "least_change_taken_as_resolved": "0.8 eV"}}, "failed": {"a barrier's change between two metals on one substrate": "an error of 0.44 eV, against a bar of 0.40 and 0.38 for predicting no change", "work of separation": "an error in a change of 1.04 J/m², against a bar of 0.45 and 0.54 for predicting no change"}}, "known_limit": "Against measurements of liquid metals on crystals with a gap, this method's works of separation did worse than predicting no change. They are those of ideal, clean faces, and can be many times the measured ones, above all on diamond, SiC and nitrides. Our DFT code often warns that a k-mesh, which is shifted off Γ, lacks the crystal's symmetry. For 107 bulk crystals with that warning, the HSE06 gaps were within 0.1 eV of VASP's. Its effect on the slabs is untested.", "warnings": ["Nothing tests how far the two crystals would react in time, or whether this interface could be grown. Other faces, endings or oxygen contents can give very different values."], "caution": "Some of these results are doubtful; see the notes after them.", "substrate": {"formula": "PbS", "space_group": "Fm-3m", "lattice_lengths_A": [5.944, 5.944, 5.944], "face": "(110)", "cells_in_the_ending": 1, "outer_planes_before_relaxing": "PbS, PbS at 2.1 Å", "on_the_relaxed_bare_face": "each element's outermost atom lies at a depth of 0.0 Å for Pb and 0.1 Å for S", "hse06_gap_eV": 0.3, "r2scan_rvv10_gap_without_spin_orbit_coupling_eV": 0.59, "spin_orbit_coupling_included": true, "bare_ionisation_energy_eV": 4.56, "bare_electron_affinity_eV": 4.26}, "film": {"formula": "NiSi", "space_group": "Pnma", "lattice_lengths_A": [5.109, 3.329, 5.567], "face": "(001)", "cells_in_the_ending": 1, "outer_planes_before_relaxing": "Si, Ni at 0.6 Å, Ni at 1.3 Å, Si at 1.9 Å", "on_the_relaxed_bare_face": "each element's outermost atom lies at a depth of 0.0 Å for Si and 0.7 Å for Ni", "note": "The lattice lengths are the unstrained crystal's, and the bare levels the strained film's.", "bare_work_function_eV": 4.62}, "fit": "3 cells of NiSi(001) on 2 of PbS(110), with [1-10] along [001], in 50.0 Å² and 104 atoms; the film is strained by +3.1% and −5.0% in the plane and +0.5% along its normal", "values": {"electron_barrier_eV": null, "hole_barrier_eV": null, "work_of_separation_J_per_m2": 1.42, "shortest_distance_across_A": 2.14, "interface_dipole_eV": null}, "standard_errors": {"electron_barrier_eV": null, "hole_barrier_eV": null, "interface_dipole_eV": null}, "definitions": {"electron_barrier_eV": "The substrate's conduction edge less the Fermi level.", "hole_barrier_eV": "The Fermi level less the substrate's valence edge.", "work_of_separation_J_per_m2": "The energy to part the interface into two relaxed slabs, with the film still strained.", "shortest_distance_across_A": "The shortest distance between an atom of the substrate and one of the film.", "interface_dipole_eV": "How far joining raises the film's levels against the substrate's, from where a common vacuum level puts them.", "standard_errors": "Rough allowances for tied endings, a field in a slab, charge in r²SCAN's bands or a semimetal's gap on the k-mesh. They aren't statistical, and leave out the method's own error."}, "search": ["the learned potential PET-MAD, with D3's dispersion, relaxed 32 placings, and has a work of separation of 1.42 J/m² for this one", "PbS ends, before relaxing and in one cell of its face, in PbS, PbS at 2.1 Å", "NiSi ends, before relaxing and in one cell of its face, in Si, Ni at 0.6 Å, Ni at 1.3 Å, Si at 1.9 Å"], "other_endings": [], "bonding": "shortest distance across 2.14 Å (Si–S, the film's atom first); contacts within 1.17 times their covalent radii and 0.7 Å of both atoms' shortest: Si–S 4.0 per nm² at 2.14–2.20 Å, Ni–S 2.0 per nm² at 2.64 Å, Ni–Pb 6.0 per nm² at 2.71–2.94 Å, Si–Pb 2.0 per nm² at 2.81 Å", "structure": {"cell_A": [[0.0, 5.944, 0.0], [-8.407, 0.0, 0.0], [0.0, 0.0, 50.4]], "symbols": "Pb S Pb S Pb S Pb S Pb S Pb S Pb S Pb S Pb S Pb S Pb S Pb S Pb S Pb S Pb S Pb S Pb S Pb S Pb S Pb S Pb S Pb S Si Ni Ni Si Si Ni Ni Si Si Ni Ni Si Si Ni Ni Si Si Ni Ni Si Si Ni Ni Si Si Ni Ni Si Si Ni Ni Si Si Ni Ni Si Si Ni Ni Si Si Ni Ni Si Si Ni Ni Si Si Ni Ni Si Si Ni Ni Si Si Ni Ni Si", "substrate_atoms": 44, "positions_from_the_learned_potential_A": [[-4.2, 0.22, 7.47], [-4.21, 2.88, 7.54], [-2.1, 3.02, 9.38], [-2.1, 0.03, 9.32], [-4.2, 0.08, 11.69], [-4.2, 2.87, 11.71], [-2.1, 2.97, 13.71], [-2.1, 0.0, 13.71], [-4.2, 0.0, 15.81], [-4.2, 2.97, 15.81], [-2.1, 2.97, 17.91], [-2.1, 0.0, 17.91], [-4.2, 0.0, 20.01], [-4.2, 2.97, 20.01], [-2.1, 2.97, 22.12], [-2.1, 0.0, 22.12], [-4.22, 0.01, 24.25], [-4.23, 2.95, 24.18], [-2.14, 3.03, 26.26], [-2.05, 5.93, 26.29], [-4.54, 5.1, 28.83], [-3.89, 2.18, 28.61], [-8.41, 0.22, 7.47], [-0.0, 2.88, 7.54], [-6.31, 3.02, 9.38], [-6.3, 0.03, 9.32], [-0.0, 0.08, 11.69], [-8.4, 2.87, 11.71], [-6.3, 2.97, 13.71], [-6.3, 0.0, 13.71], [0.0, 0.0, 15.81], [0.0, 2.97, 15.81], [-6.3, 2.97, 17.91], [-6.3, 0.0, 17.91], [0.0, 0.0, 20.01], [0.0, 2.97, 20.01], [-6.3, 2.97, 22.12], [-6.3, 0.0, 22.12], [-0.01, 0.02, 24.3], [-8.35, 3.0, 24.39], [-6.26, 2.91, 26.37], [-6.39, 0.1, 26.35], [-0.1, 0.19, 28.35], [-0.08, 3.05, 28.27], [-6.72, 5.72, 42.93], [-4.5, 5.89, 42.6], [-3.08, 1.95, 41.95], [-5.32, 1.76, 41.53], [-4.93, 5.29, 40.42], [-7.19, 5.06, 39.91], [-5.78, 1.11, 39.26], [-3.51, 1.35, 38.69], [-6.72, 5.74, 37.71], [-4.45, 0.03, 37.13], [-3.05, 2.01, 36.48], [-5.32, 1.77, 35.9], [-4.91, 5.31, 34.93], [-7.18, 5.06, 34.4], [-5.77, 1.14, 33.74], [-3.51, 1.39, 33.07], [-6.76, 5.73, 32.28], [-4.66, 0.21, 31.52], [-2.98, 1.96, 30.93], [-5.16, 2.17, 30.37], [-1.12, 1.76, 42.93], [-7.31, 1.93, 42.6], [-5.89, 3.93, 41.95], [-8.13, 3.74, 41.53], [-7.73, 1.32, 40.42], [-1.59, 1.1, 39.91], [-0.18, 3.09, 39.26], [-6.32, 3.33, 38.69], [-1.11, 1.77, 37.71], [-7.25, 2.01, 37.13], [-5.85, 3.99, 36.48], [-8.12, 3.75, 35.9], [-7.72, 1.34, 34.94], [-1.59, 1.1, 34.32], [-0.17, 3.03, 33.72], [-6.33, 3.31, 33.13], [-0.96, 1.69, 32.0], [-7.09, 1.88, 31.51], [-6.1, 4.11, 30.94], [-8.24, 3.49, 30.4], [-3.92, 3.74, 42.93], [-1.7, 3.91, 42.6], [-0.28, 5.92, 41.95], [-2.52, 5.72, 41.53], [-2.13, 3.31, 40.42], [-4.39, 3.08, 39.91], [-2.98, 5.08, 39.26], [-0.71, 5.31, 38.69], [-3.91, 3.75, 37.71], [-1.65, 3.99, 37.13], [-0.24, 0.03, 36.48], [-2.51, 5.74, 35.9], [-2.12, 3.33, 34.89], [-4.38, 3.11, 34.3], [-3.03, 5.1, 33.65], [-0.74, 5.24, 33.22], [-4.0, 3.87, 31.96], [-1.67, 3.87, 31.72], [-0.16, 5.72, 30.99], [-2.49, 5.69, 30.76]], "relaxed_positions_A": [[-4.2, 0.22, 7.47], [-4.21, 2.88, 7.54], [-2.1, 3.02, 9.38], [-2.1, 0.03, 9.32], [-4.2, 0.08, 11.69], [-4.2, 2.87, 11.71], [-2.1, 2.97, 13.71], [-2.1, 0.0, 13.71], [-4.2, 0.0, 15.81], [-4.2, 2.97, 15.81], [-2.1, 2.97, 17.91], [-2.1, 0.0, 17.91], [-4.2, 0.0, 20.01], [-4.2, 2.97, 20.01], [-2.1, 2.97, 22.12], [-2.1, 0.0, 22.12], [-4.23, 0.02, 24.24], [-4.23, 2.97, 24.18], [-2.15, 3.05, 26.24], [-2.04, 5.98, 26.27], [-4.54, 5.03, 28.82], [-4.01, 2.06, 28.57], [-8.41, 0.22, 7.47], [-0.0, 2.88, 7.54], [-6.31, 3.02, 9.38], [-6.3, 0.03, 9.32], [-0.0, 0.08, 11.69], [-8.4, 2.87, 11.71], [-6.3, 2.97, 13.71], [-6.3, 0.0, 13.71], [0.0, 0.0, 15.81], [0.0, 2.97, 15.81], [-6.3, 2.97, 17.91], [-6.3, 0.0, 17.91], [0.0, 0.0, 20.01], [0.0, 2.97, 20.01], [-6.3, 2.97, 22.12], [-6.3, 0.0, 22.12], [-0.01, 0.02, 24.28], [-8.39, 3.01, 24.36], [-6.25, 2.91, 26.35], [-6.39, 0.12, 26.34], [-0.09, 0.23, 28.3], [-0.08, 3.09, 28.26], [-6.72, 5.71, 42.97], [-4.5, 5.88, 42.63], [-3.08, 1.94, 41.99], [-5.32, 1.75, 41.56], [-4.93, 5.27, 40.45], [-7.19, 5.05, 39.94], [-5.78, 1.1, 39.29], [-3.51, 1.33, 38.73], [-6.71, 5.72, 37.74], [-4.44, 0.01, 37.17], [-3.04, 1.99, 36.52], [-5.31, 1.76, 35.94], [-4.91, 5.3, 34.95], [-7.19, 5.06, 34.44], [-5.77, 1.11, 33.75], [-3.5, 1.36, 33.1], [-6.76, 5.7, 32.28], [-4.61, 0.16, 31.56], [-2.95, 1.92, 30.97], [-5.13, 2.11, 30.39], [-1.12, 1.75, 42.97], [-7.3, 1.92, 42.63], [-5.88, 3.92, 41.99], [-8.12, 3.73, 41.56], [-7.73, 1.31, 40.45], [-1.59, 1.09, 39.94], [-0.17, 3.08, 39.29], [-6.31, 3.32, 38.73], [-1.11, 1.76, 37.74], [-7.25, 2.0, 37.17], [-5.85, 3.98, 36.52], [-8.12, 3.74, 35.94], [-7.72, 1.35, 34.96], [-1.6, 1.09, 34.36], [-0.19, 3.04, 33.75], [-6.34, 3.3, 33.16], [-0.93, 1.72, 32.02], [-7.07, 1.88, 31.52], [-6.03, 4.07, 30.97], [-8.2, 3.51, 30.4], [-3.92, 3.73, 42.97], [-1.7, 3.9, 42.63], [-0.28, 5.9, 41.99], [-2.52, 5.71, 41.56], [-2.12, 3.29, 40.45], [-4.39, 3.07, 39.94], [-2.98, 5.06, 39.29], [-0.71, 5.3, 38.73], [-3.91, 3.74, 37.74], [-1.64, 3.98, 37.17], [-0.24, 0.01, 36.52], [-2.51, 5.72, 35.94], [-2.12, 3.33, 34.93], [-4.38, 3.08, 34.34], [-3.02, 5.06, 33.69], [-0.73, 5.27, 33.2], [-3.93, 3.82, 31.98], [-1.63, 3.9, 31.7], [-0.17, 5.77, 30.98], [-2.49, 5.65, 30.63]], "largest_force_eV_per_A": 0.033}, "notes_on_the_results": {"warnings": ["Spin–orbit coupling may close or invert PbS's gap, so its edges may be out by a few tenths of an eV.", "The Fermi level has reached r²SCAN's own conduction band, whose carriers hold it back, so the barriers are less sure. The edges are read just behind the relaxed atoms.", "The comparison with measurements had no search of the whole zone, and took every spin–orbit shift from r²SCAN, so it doesn't test how the edges of PbS are found here."], "why_null": "Values of electron_barrier_eV, hole_barrier_eV and interface_dipole_eV that aren't known to be sound are left out."}, "run_times": ["structure search with the learned potential PET-MAD and D3 (104 atoms): 190 s on 16 vCPUs (AMD EPYC).", "r²SCAN+rVV10 potentials and edges of a bulk crystal in our DFT code (2 atoms): 5 s on 16 vCPUs (AMD EPYC).", "HSE06 band edges of a bulk crystal in our DFT code (2 atoms): 8 s on 16 vCPUs (AMD EPYC).", "r²SCAN+rVV10 relaxation of a slab in our DFT code, 3 runs (44 to 104 atoms): 31 to 370 s each on 16 vCPUs (AMD EPYC, Intel Xeon).", "r²SCAN+rVV10 single point of a slab in our DFT code, 3 runs (44 to 104 atoms): 57 to 314 s each on 16 vCPUs (Intel Xeon).", "HSE06 band edges of PbS, at listed points and over the zone, in our DFT code (2 atoms): 9 s on 16 vCPUs (AMD EPYC).", "HSE06 band edges of PbS over the zone, without and with spin–orbit coupling, each started from r²SCAN, in our DFT code (2 atoms): 54 s on 16 vCPUs (Intel Xeon)."]}